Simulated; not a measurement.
{"film": "amorphous Ga₂O₃", "defect": "one added F", "series": "Added F atoms in amorphous Ga₂O₃, from site to site", "method": "Plane-wave PAW DFT in our DFT code, at the one k-point (¼, ¼, ¼) and at the film's own fixed lattice. r²SCAN found the structures, with the middle of a smooth cutoff at 330 eV in the searches and then at 540 eV. HSE06, DD-PBE0 and HISS are single points at those structures, at 510 eV. DD-PBE0 has 1/ε∞ = 0.307 of exact exchange, by the film's calculated ε∞, and HISS is a double range-separated hybrid. An even number of electrons was relaxed without spin, and then tested for a lower magnetic state in r²SCAN, but not in the hybrids. \"HSE06, relaxed\" is no single point, but has each structure converged again in HSE06. At each charge DFT relaxed starting structures about the site. Where a first round of those gave a form of the wanted sort, with an even number of electrons, a learned potential proposed more. The lowest form of that sort was taken, which needn't be the lowest in the cell. Where hops were searched, it then settled, step by step, into any lower minimum that it reaches with its charge kept, either over less than 0.2 eV or, if that minimum is no hop away, by a way no higher than its lowest hop. The film wasn't annealed about it. Only the ion F⁻ was searched, between the film's atoms or in the place of an O that it pushes out. The first starts lay within about 3.5 Å of the chosen O, and were followed wherever they relaxed to. A hop moves the defect by over 1.5 Å, or changes which anions are bonded to each other. It keeps its charge all the way, and in r²SCAN has a barrier back of at least 0.15 eV. Ways on which the charge leaves for a band weren't aimed at, and don't count. A move of under 2.5 Å counts only if the ion both loses a metal and gains one. Changing places with an O was hardly searched. A hop may only cross the void that it's in, and leaving that can take several times as much, so the lowest doesn't show how mobile it is. A hop's barrier is r²SCAN's highest saddle over the start, with no zero-point energy or correction for images. Where it has several, those within 0.1 eV of that one were tested too, and some lower ones, as where its prefactor is large. Its rate adds the waiting time over any of them that lengthens the wait by a quarter or more in some method. An untested one may still be the slowest. A rate is along that one way, and counts no time in any minimum but the start. A hop's end may fall further. A single hop may be undone, so these aren't the activation energies of diffusion. Climbing-image nudged elastic bands (NEBs) ran towards the likeliest neighbouring minima. A saddle was sought at each hump, and any that converged was relaxed down both sides, until saddles, or NEBs with no hump, joined the two ends, or a few rounds had run. The lowest hops found are given, with each sort of end in turn. Rates are from harmonic transition-state theory with quantum modes and no thermal expansion, times Skodje and Truhlar's tunnelling factor for a parabolic barrier. A prefactor is one saddle's rate divided by exp(−barrier/kT), so it includes the zero-point energy, which the barrier leaves out. Every method's rate has r²SCAN's prefactor, in which any other mode within 15 cm⁻¹ of zero counts as 15. The modes are the whole cell's, at the lower cutoff. Structures and charges are r²SCAN's. A way that was still unjoined after a few rounds of NEBs was dropped, unless those put it under every joined hop, in which case more were run. In, Ga and Zn count as bonded to O, F or N within 2.65, 2.35 and 2.5 Å, and to Cl within 0.35 more. Two anions are bonded within 2.1 Å, or 2.3 with Cl. A metal's count of O leaves out an added O₂. Its bond to O is broken or made if it passes that length by 0.15 Å on both sides.", "film's_making": "The film is modelled by 8 cubic, periodic and stoichiometric cells of 180 atoms, with no surface and no hydrogen of their own. A learned potential cooled each from a melt, at 10 K/ps from 1,900 to 700 K, at no pressure. r²SCAN relaxed the cells to zero pressure, though a cube keeps a shear stress of about 1 GPa, and aged them: it put a vacancy (neutral, and +2) or a proton at each O, or a hydride beside each metal atom, relaxed, undid that and relaxed again, and kept any form that was over 0.04 eV lower with no O–O or metal–metal bond. A wider search can still find lower ones. A sputtered or ALD film isn't made so, and its structure may differ.", "known_errors": "At 14 sites of seven such defects in two compositions, r²SCAN's search was repeated with about twice the starts and paths. Two, of F and Cl in an O's place, found lower starts and hadn't ended. Of the others' 14 lowest barriers, eight stayed within 0.05 eV, and six fell, by 3 to 23%, so a lower hop is often missed. Converged again in cells four times as large, in r²SCAN at the lower cutoff, 13 barriers moved by 0.06 eV (root mean square; 4% of their mean), and one of them by about 20%. Another, which moves 26 atoms, didn't converge there. At the same structures, 94 r²SCAN barriers, none of them O₂'s, differed in VASP by 0.05 eV (root mean square; 4% of their mean), and the oxide ion's by 9%. Against the RPA at the same structures, 131 barriers of F, Cl, N₂ and the oxide ion differed by 8% in r²SCAN, 4% in HSE06, 5% in DD-PBE0 and 14% in HISS (root mean squares, over their mean of 1.3 eV). These defects' prefactors weren't tested, and nor was the harmonic approximation.", "lab_check": "We know of no measured barrier or rate that is surely this defect's, so these values are unchecked.", "cell": {"atoms": "Ga72 O108", "side_Å": 12.82, "film's_density_g/cm³": 5.26}, "site": "cell 4, site 104, an O that was chosen at random, apart from its cell's others", "charges": [{"charge": "−1", "start": {"it_is": "a fluoride ion", "its_anions": [{"atom": "F", "its_metals_(and_how_many_O_each_has)": "Ga at 1.86 Å (4 O), Ga at 1.99 Å (5 O)", "Bader_charge_e": -0.78}]}, "search": "42 relaxations at neighbouring places, 42 NEBs and 17 saddles, some of which may be the same", "hops": [{"hop": "F moves to another place", "its_move_Å": 2.97, "its_metals": {"kept": "Ga", "lost": "Ga", "gained": "Ga"}, "saddles_on_the_way": 1, "film's_change": {"furthest_move": "F by 2.97 Å", "move_over_0.5_Å": "1 F, 7 O and 5 Ga", "bonds_broken": "8 Ga–O", "bonds_made": "9 Ga–O"}, "saddle": {"its_unstable_mode_moves_most": "F", "its_anions": [{"atom": "F", "its_metals_(and_how_many_O_each_has)": "Ga at 1.99 Å (4 O), Ga at 2.01 Å (5 O), Ga at 2.07 Å (4 O)", "Bader_charge_e": -0.8}], "atoms_within_3.5_Å_of_the_moving_F_xyz": "F 0.00 0.00 0.00; Ga -1.43 1.08 -0.88; Ga 0.91 -1.03 1.47; Ga 1.43 0.05 -1.50; O -0.20 0.58 -2.25; O 2.38 -0.42 0.12; O 0.22 0.39 2.48; O -2.39 -0.52 -0.85; O -0.78 -1.90 2.03; O -1.84 2.15 0.57; O 1.02 -2.69 0.45; O 0.55 3.02 1.01; O 1.85 -1.64 -2.18; Ga -1.80 -1.58 -2.29; Ga -0.82 -3.18 0.73; Ga 1.06 2.02 2.60"}, "end": {"it_is": "a fluoride ion", "its_anions": [{"atom": "F", "its_metals_(and_how_many_O_each_has)": "Ga at 1.88 Å (4 O), Ga at 2.19 Å (5 O)", "Bader_charge_e": -0.81}]}, "end_over_the_start_eV": {"r²SCAN": 1.65, "HSE06": 1.74, "DD-PBE0": 1.8, "HISS": 1.95, "HSE06, relaxed": 1.71}, "barrier_eV": {"r²SCAN": 2.07, "HSE06": 2.13, "DD-PBE0": 2.15, "HISS": 2.22}, "barrier's_range_across_methods": {"eV": 0.15, "percent_of_their_mean": 7}, "notes": ["At the saddle, a run in relaxed HSE06 failed.", "It has no rates, as the start or the saddle has another imaginary mode, or the saddle none.", "Much of the cell rearranges on the way, so its barrier and prefactor may depend strongly on the cell's size."]}, {"hop": "F moves to another place", "its_move_Å": 3.89, "its_metals": {"kept": "none", "lost": "Ga2", "gained": "Ga2"}, "saddles_on_the_way": 2, "film's_change": {"furthest_move": "F by 3.89 Å", "move_over_0.5_Å": "1 F, 5 O and 3 Ga", "bonds_broken": "7 Ga–O", "bonds_made": "5 Ga–O"}, "saddle": {"its_unstable_mode_moves_most": "F", "its_anions": [{"atom": "F", "its_metals_(and_how_many_O_each_has)": "Ga at 2.01 Å (4 O), Ga at 2.26 Å (5 O)", "Bader_charge_e": -0.81}], "atoms_within_3.5_Å_of_the_moving_F_xyz": "F 0.00 0.00 0.00; Ga -1.27 -1.07 -1.14; Ga -0.59 1.69 -1.37; O -2.10 0.61 -0.97; O 1.31 1.19 -1.73; O -1.14 0.62 2.24; O 0.26 -1.65 -1.99; O 2.55 -0.33 0.54; Ga 2.37 1.49 -0.09; O -1.22 2.57 0.55; Ga -2.56 1.10 0.88; Ga -0.09 2.10 2.09; O -1.83 -2.36 -0.01; Ga 1.59 -0.54 -2.50; O 1.63 2.22 1.51; Ga -0.36 -0.65 3.31", "imaginary_wavenumber_cm⁻¹": 115}, "end": {"it_is": "a fluoride ion", "its_anions": [{"atom": "F", "its_metals_(and_how_many_O_each_has)": "Ga at 1.90 Å (4 O), Ga at 1.95 Å (4 O)", "Bader_charge_e": -0.79}]}, "end_over_the_start_eV": {"r²SCAN": 1.61, "HSE06": 1.52, "DD-PBE0": 1.44, "HISS": 1.39, "HSE06, relaxed": 1.51}, "barrier_eV": {"r²SCAN": 2.15, "HSE06": 2.11, "DD-PBE0": 2.11, "HISS": 2.15, "HSE06, relaxed": 2.12}, "barrier's_range_across_methods": {"eV": 0.04, "percent_of_their_mean": 2}, "zero-point_change_eV": 0.02, "rates": {"100 °C": {"prefactor_THz": 0.73, "log10_of_the_rate_per_second": {"r²SCAN": -17.2, "HSE06": -16.7, "DD-PBE0": -16.6, "HISS": -17.2, "HSE06, relaxed": -16.7}, "range_in_decades": 0.6}, "250 °C": {"prefactor_THz": 0.79, "log10_of_the_rate_per_second": {"r²SCAN": -8.8, "HSE06": -8.5, "DD-PBE0": -8.4, "HISS": -8.8, "HSE06, relaxed": -8.5}, "range_in_decades": 0.4}, "400 °C": {"prefactor_THz": 0.82, "log10_of_the_rate_per_second": {"r²SCAN": -4.2, "HSE06": -3.9, "DD-PBE0": -3.9, "HISS": -4.2, "HSE06, relaxed": -3.9}, "range_in_decades": 0.3}}}], "barriers_of_the_other_hops_that_were_found,_in_r²SCAN_at_the_lower_cutoff_eV": [2.31, 2.4, 2.51], "notes": ["While its hops were searched, it settled 0.26 eV under the first search's lowest form, in r²SCAN, and they start from there."]}], "note_on_the_runs": "A run of rough relaxations has up to four, with the time of all and the steps of the longest.", "run_times": ["rough r²SCAN relaxations of a search, in our DFT code, 12 runs (181 atoms): 152 to 795 s each on 4 vCPUs (AMD EPYC, AMD EPYC 9755, Intel Xeon).", "rough r²SCAN bands, with their saddles and descents, in our DFT code, 42 runs (181 atoms): 371 to 5,774 s each on 4 vCPUs (AMD EPYC, AMD EPYC 9755, Intel Xeon).", "r²SCAN saddle search and single point, in our DFT code, 2 runs (181 atoms): 254 to 3,210 s each on 8 vCPUs (AMD EPYC, Intel Xeon).", "single points in HSE06, DD-PBE0, HISS, with the search for lower states, in our DFT code, 4 runs (181 atoms): 38 to 55 s each on one H100.", "r²SCAN relaxation and single point, in our DFT code, 2 runs (181 atoms): 186 to 223 s each on 8 vCPUs (AMD EPYC, Intel Xeon).", "HSE06 relaxation and single point, in our DFT code, 2 runs (181 atoms): 20 to 22 s each on one H100.", "the whole cell's rough r²SCAN force constants, by finite differences, in our DFT code, 3 runs (181 atoms): 217 to 228 s each on one H100.", "HSE06 saddle search and single point, in our DFT code (181 atoms): 24 s on one H100."]}